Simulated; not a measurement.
{"series": "Adsorption of SiCl4 on AlN(0001)", "what_changes": "how the surface is ended", "about": "These values are gathered from the members' own records, and the series may have further members that aren't given here. A pair of members is compared in the methods that have both. The methods disagree on it if two put it in opposite orders, each by more than any stated margin, and it's otherwise too close to tell if one is within that margin. Signs are counted likewise. A percentage is null where the mean size is within the margin. Agreement between methods doesn't show that they're right.", "quantities": [{"quantity": "adsorption energy, in eV", "methods_and_checks": ["Plane-wave PAW DFT, with one adsorbate in a periodic slab's cell. A learned potential proposed the poses, r²SCAN+rVV10 relaxed the best, and the other functionals took its lowest structure, which they relaxed again on metals and left as it was elsewhere, so another form may be lower in them. Each value is for the lowest structure found in which the adsorbate stays whole, counted from the clean slab and the free adsorbate, and is negative for binding. A member that reacted in every start, or in effect in its lowest structure, is missing. Reactions weren't searched for and no barrier was calculated, so a member with no remark on a lower product may be only metastable too. Members can also differ in their cell, as each one's coverage shows, and unlike surfaces in their slab's thickness and in how fully they're ended."], "members": [{"member": "AlN(0001), with three F for every four top Al atoms", "note": "1.0 per nm²; Si bonded to the surface's F at 1.67 Å, with 6 Al–F bonds of the slab opened; the search also met a lower product of a reaction, at -1.70 eV in r²SCAN+rVV10; its class is unchecked against measurements", "r²SCAN+rVV10": -1.48, "rev-vdW-DF2": -1.03, "RPBE-D3": -0.99, "HSE06-D3": -1.69, "ωB97M-V": -1.32}, {"member": "AlN(0001), with NH₂ on three in four of the top Al atoms and NH₃ on the rest", "note": "1.0 per nm²; no bond to the surface; the search also met a lower product of a reaction, at -1.38 eV in r²SCAN+rVV10; its class is unchecked against measurements", "r²SCAN+rVV10": -0.4, "rev-vdW-DF2": -0.35, "RPBE-D3": -0.39, "HSE06-D3": -0.47, "ωB97M-V": -0.44}, {"member": "AlN(0001), with OH on three in four of the top Al atoms and H₂O on the rest", "note": "1.0 per nm²; Si bonded to the surface's O at 1.61 Å, hydrogen-bonded, with 1 Si–Cl bond much stretched, with 1 O–H bond of the slab opened; counted from a metastable form of the clean slab; its class is unchecked against measurements; its own record has a doubt", "r²SCAN+rVV10": -0.69, "rev-vdW-DF2": -0.57, "RPBE-D3": -0.18, "HSE06-D3": -0.86, "ωB97M-V": -0.51}], "agreement": {"margin": 0.05, "all methods": {"on_each_member's_sign": {"agree": 3, "disagree": 0}, "on_each_pair's_order": {"agree": 2, "disagree": 1}}, "rev-vdW-DF2 against r²SCAN+rVV10": {"on_each_member's_sign": {"agree": 3, "disagree": 0}, "on_each_pair's_order": {"agree": 3, "disagree": 0}, "mean_difference": 0.207, "mean_absolute_difference_as_percent_of_the_mean_size": 24.1, "mean_absolute_difference_in_changes_between_members_as_percent_of_their_mean_size": 37.0}, "RPBE-D3 against r²SCAN+rVV10": {"on_each_member's_sign": {"agree": 3, "disagree": 0}, "on_each_pair's_order": {"agree": 2, "disagree": 1}, "mean_difference": 0.337, "mean_absolute_difference_as_percent_of_the_mean_size": 39.3, "mean_absolute_difference_in_changes_between_members_as_percent_of_their_mean_size": 46.3}, "HSE06-D3 against r²SCAN+rVV10": {"on_each_member's_sign": {"agree": 3, "disagree": 0}, "on_each_pair's_order": {"agree": 3, "disagree": 0}, "mean_difference": -0.15, "mean_absolute_difference_as_percent_of_the_mean_size": 17.5, "mean_absolute_difference_in_changes_between_members_as_percent_of_their_mean_size": 13.0}, "ωB97M-V against r²SCAN+rVV10": {"on_each_member's_sign": {"agree": 3, "disagree": 0}, "on_each_pair's_order": {"agree": 3, "disagree": 0}, "mean_difference": 0.1, "mean_absolute_difference_as_percent_of_the_mean_size": 14.8, "mean_absolute_difference_in_changes_between_members_as_percent_of_their_mean_size": 20.4}}}]}